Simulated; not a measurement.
{"subject": "Diffusion of Pd along the Σ5 (210)[001] symmetric tilt boundary of Cu (fcc)", "series": ["Solutes and the host's own atoms diffusing along the Σ5 (210)[001] symmetric tilt boundary of Cu (fcc), in which the moving element changes", "Diffusion of Pd along grain boundaries of Cu (fcc), in which the boundary changes", "Diffusion of Pd along the Σ5 (210)[001] symmetric tilt boundary of metals, in which the host changes"], "method": "Plane-wave PAW r²SCAN, at a cutoff of 450 eV, with no spin–orbit coupling, zero-point energy, tunnelling or entropy. The periodic cell has 180 sites and one defect, 8.8 Å from its images. Its size is fixed, as are the atoms at its second boundary, 12.3 Å away. The perfect crystal's cell has 108 sites, and meshes that are about as dense. A learned potential proposed the defect's forms and the hops between them, some of several atoms at once, within about 4.5 Å of the boundary. An optimiser of ours then relaxed on r²SCAN's forces the forms that might be lowest, and the forms and saddles of the lowest routes, aiming at 0.03 eV/Å, on 4 k-points and with a Gaussian smearing of 0.25 eV. Those runs had no spin. It passed by those of the host's hops that the potential, corrected by the case's DFT results, put about 0.3 eV or more under their route's top. Hops in which atoms pass from site to site in a ring round the cell were left out. Each relaxed hop was traced from end to end, in steps that move no atom by more than about 1 Å, so a short one may have no points but its ends and its top. No frequencies were calculated. Each energy is a single point on 27 k-points, with a search for lower electronic states, extrapolated from a smearing of 0.15 eV. There the program solves a few k-points and interpolates to the rest, and the search's trials take a coarser mesh. The other methods are such single points on r²SCAN's deciding structures, on 27 k-points, scaled to their own volume of Cu: PBEsol (360 eV, lengths × 0.9964) and RPBE (360 eV, lengths × 1.0269). Lengths, charges and moments are r²SCAN's. A route is a chain of hops that carries Pd on without end, at least partly along the named direction, and its migration barrier is its highest point over that defect's lowest form. A guest and its vacancy or extra atom travel together, within about half the cell's width, so routes on which they part are left out. Each activation energy counts from the lowest state in its own cell, so where the boundary binds the mover it can have a higher one than the crystal and still carry more. An activation energy adds the cost of forming that defect from the lowest state of Pd in the same cell, with the host's atoms taken from or given to the perfect crystal.", "known_errors": "In random cases without a gap, a second search, twice as hard and on another potential, changed the easiest direction's value by 0.03 eV on average (2% of the mean value), and by over 0.1 eV in 4 of 32, and the other direction's by 0.02 eV on average (1% of the mean value), and by over 0.1 eV in 3 of 32. In tests, mostly of metals' grain boundaries, a new search in a cell of about twice the area changed the easiest direction's value by 0.15 eV on average (8% of the mean value), and by over 0.1 eV in 7 of 12, and the other direction's by 0.13 eV on average (6% of the mean value), and by over 0.1 eV in 3 of 11. One ordered boundary or interface at 0 K isn't a real one, which is more disordered and has many routes.", "lab_check": "This sort missed its lab check, of activation energies in metals. Differences between guests in one metal were off by 0.41 eV, or 148% of their measured size. Differences between metals' self-diffusion were off by 0.50 eV, or 54% of their measured size. Most guests' measurements are of the triple product, which includes segregation, and were compared with the route's top over the guest in the perfect crystal. The median of three of our higher-energy boundaries stood for a polycrystal. Each was taken in its easiest direction, though a real polycrystal needs the harder ones too.", "clean_boundary": {"method": "r²SCAN", "crystal": "fcc", "sigma": 5, "disorientation_deg": 36.87, "energy_J_m2": 0.999, "excess_volume_A": 0.35, "work_of_separation_J_m2": 2.86, "roomiest_hole_radius_A": 2.02, "roomiest_hole_radius_in_the_bulk_A": 1.79, "repeat_in_coincidence_cells": 1, "found_by": "A search of 1,082 trials on interatomic potentials, ranked by the learned PET-MAD, varied the grains' slide, the boundary's number of atoms and its repeat, at the crystal's composition. r²SCAN relaxed the lowest candidates, and this is the lowest of those that ended soundly, or the simplest that ties with it."}, "doubts": ["Some of these results are doubtful; see the notes after them."], "in_the_perfect_crystal": [{"defect": "Pd on a site", "searched": {"PET-MAD": {"starts": 5, "forms": 1}, "r²SCAN": {"forms": 1}}, "forms": [{"form": "A", "Pd": {"neighbours_A": {"Cu": [2.57, 2.57, 2.57, 2.57, 2.57, 2.57, 2.57, 2.57, 2.57, 2.57, 2.57, 2.58]}, "next_atom_beyond_those_A": 3.57, "Voronoi_volume_A3": 12.0, "from_the_nearest_Cu_site_A": 0.0, "Bader_charge_e": -0.41}, "over_the_lowest_form_eV": {"r²SCAN": 0.0}}], "lowest_form_over_the_lowest_state_of_Pd_here_eV": {"r²SCAN": 0.0, "PBEsol": 0.0, "RPBE": 0.0}}, {"defect": "Pd in place of Cu, with one Cu vacancy", "searched": {"PET-MAD": {"starts": 20, "forms": 6, "paths": 8}, "r²SCAN": {"forms": 6, "paths": 2}}, "forms": [{"form": "A", "Pd": {"neighbours_A": {"Cu": [2.53, 2.53, 2.54, 2.54, 2.56, 2.57, 2.6, 2.6, 2.6, 2.6, 2.62]}, "next_atom_beyond_those_A": 3.48, "Voronoi_volume_A3": 13.0, "from_the_nearest_Cu_site_A": 0.09, "Bader_charge_e": -0.39}, "emptiest_Cu_site_before_it_was_emptied": {"neighbours_A": {"Cu": [2.53, 2.53, 2.53, 2.53, 2.53, 2.53, 2.53, 2.53, 2.53, 2.53, 2.53, 2.53]}, "next_atom_beyond_those_A": 3.58, "Voronoi_volume_A3": 11.4}, "nearest_atom_to_that_site_now_A": 2.44, "Pd_to_that_A": 2.44, "over_the_lowest_form_eV": {"r²SCAN": 0.0}}, {"form": "B", "Pd": {"neighbours_A": {"Cu": [2.57, 2.57, 2.57, 2.57, 2.57, 2.57, 2.57, 2.58, 2.58, 2.58, 2.58, 2.58]}, "next_atom_beyond_those_A": 3.57, "Voronoi_volume_A3": 12.1, "from_the_nearest_Cu_site_A": 0.01, "Bader_charge_e": -0.41}, "emptiest_Cu_site_before_it_was_emptied": {"neighbours_A": {"Cu": [2.53, 2.53, 2.53, 2.53, 2.53, 2.53, 2.53, 2.53, 2.53, 2.53, 2.53, 2.53]}, "next_atom_beyond_those_A": 3.58, "Voronoi_volume_A3": 11.4}, "nearest_atom_to_that_site_now_A": 2.48, "Pd_to_that_A": 6.68, "over_the_lowest_form_eV": {"r²SCAN": 0.02}}, {"form": "C", "Pd": {"neighbours_A": {"Cu": [2.56, 2.56, 2.56, 2.56, 2.57, 2.57, 2.57, 2.57, 2.57, 2.57, 2.57, 2.57]}, "next_atom_beyond_those_A": 3.57, "Voronoi_volume_A3": 12.0, "from_the_nearest_Cu_site_A": 0.01, "Bader_charge_e": -0.43}, "emptiest_Cu_site_before_it_was_emptied": {"neighbours_A": {"Cu": [2.53, 2.53, 2.53, 2.53, 2.53, 2.53, 2.53, 2.53, 2.53, 2.53, 2.53, 2.53]}, "next_atom_beyond_those_A": 3.58, "Voronoi_volume_A3": 11.4}, "nearest_atom_to_that_site_now_A": 2.5, "Pd_to_that_A": 3.57, "over_the_lowest_form_eV": {"r²SCAN": 0.04}}], "lowest_form_over_the_lowest_state_of_Pd_here_eV": {"r²SCAN": 1.12, "PBEsol": 1.23, "RPBE": 0.98}, "main_hops": [{"hop": 1, "between_forms": ["A", "A"], "atoms_that_move_A": [["Pd", 2.36]], "Pd_at_the_top": {"neighbours_A": {"Cu": [2.42, 2.42, 2.42, 2.42, 2.74, 2.74, 2.74, 2.74]}, "next_atom_beyond_those_A": 3.29, "Voronoi_volume_A3": 15.0, "Bader_charge_e": -0.29}, "top_over_its_two_ends_eV": {"r²SCAN": [0.95, 0.95]}, "top_over_the_lowest_form_eV": {"r²SCAN": 0.95}}], "lowest_route_in_any_direction": {"hops_in_a_repeat": 5, "repeat_A": 2.53, "highest_hop": 1, "migration_barrier_eV": {"r²SCAN": 0.95, "PBEsol": 0.98, "RPBE": 0.84}}}, {"defect": "Pd as an interstitial, or on a site beside an interstitial Cu atom", "not_calculated": "The learned potential put this defect's forms, and any routes that it found, over 1 eV above another's."}], "at_the_boundary": [{"defect": "Pd on a site", "searched": {"PET-MAD": {"starts": 22, "forms": 6}, "r²SCAN": {"forms": 2}}, "forms": [{"form": "A", "Pd": {"height_A": 0.0, "neighbours_A": {"Cu": [2.65, 2.65, 2.65, 2.65, 2.65, 2.65, 2.65, 2.65, 2.69, 2.69, 2.7, 2.7]}, "next_atom_beyond_those_A": 3.55, "Voronoi_volume_A3": 13.9, "from_the_nearest_Cu_site_A": 0.04, "Bader_charge_e": -0.35}, "over_the_lowest_form_eV": {"r²SCAN": 0.0}}], "lowest_form_over_the_lowest_state_of_Pd_here_eV": {"r²SCAN": 0.0, "PBEsol": 0.0, "RPBE": 0.0}}, {"defect": "Pd in place of Cu, with one Cu vacancy", "searched": {"PET-MAD": {"starts": 219, "forms": 173, "paths": 118}, "r²SCAN": {"forms": 10, "paths": 8, "further_tops_looked_at": 8}}, "forms": [{"form": "A", "Pd": {"height_A": 0.04, "neighbours_A": {"Cu": [2.6, 2.6, 2.67, 2.73, 2.74, 2.75, 2.76, 2.8, 2.84, 3.04, 3.05, 3.11, 3.12, 3.28, 3.36]}, "next_atom_beyond_those_A": 3.73, "Voronoi_volume_A3": 15.3, "from_the_nearest_Cu_site_A": 1.09, "Bader_charge_e": -0.29}, "emptiest_Cu_site_before_it_was_emptied": {"height_A": 1.13, "neighbours_A": {"Cu": [2.27, 2.4, 2.44, 2.44, 2.45, 2.45, 2.47, 2.62, 2.62, 2.7]}, "next_atom_beyond_those_A": 3.44, "Voronoi_volume_A3": 11.8}, "nearest_atom_to_that_site_now_A": 1.17, "Pd_to_that_A": 1.17, "over_the_lowest_form_eV": {"r²SCAN": 0.0}}, {"form": "B", "Pd": {"height_A": 1.29, "neighbours_A": {"Cu": [2.52, 2.56, 2.6, 2.63, 2.63, 2.66, 2.68, 2.75, 2.89, 2.89, 2.95, 2.97, 3.16]}, "next_atom_beyond_those_A": 3.18, "Voronoi_volume_A3": 14.3, "from_the_nearest_Cu_site_A": 0.5, "Bader_charge_e": -0.32}, "emptiest_Cu_site_before_it_was_emptied": {"height_A": 1.13, "neighbours_A": {"Cu": [2.27, 2.4, 2.44, 2.44, 2.45, 2.45, 2.47, 2.62, 2.62, 2.7]}, "next_atom_beyond_those_A": 3.44, "Voronoi_volume_A3": 11.8}, "nearest_atom_to_that_site_now_A": 1.71, "Pd_to_that_A": 2.07, "over_the_lowest_form_eV": {"r²SCAN": 0.05}}, {"form": "C", "Pd": {"height_A": 1.45, "neighbours_A": {"Cu": [2.54, 2.54, 2.57, 2.57, 2.57, 2.58, 2.74, 2.75, 2.77, 2.78, 2.98, 3.11]}, "next_atom_beyond_those_A": 3.47, "Voronoi_volume_A3": 14.1, "from_the_nearest_Cu_site_A": 0.23, "Bader_charge_e": -0.33}, "emptiest_Cu_site_before_it_was_emptied": {"height_A": 1.13, "neighbours_A": {"Cu": [2.27, 2.4, 2.44, 2.44, 2.45, 2.45, 2.47, 2.62, 2.62, 2.7]}, "next_atom_beyond_those_A": 3.44, "Voronoi_volume_A3": 11.8}, "nearest_atom_to_that_site_now_A": 1.63, "Pd_to_that_A": 2.4, "over_the_lowest_form_eV": {"r²SCAN": 0.14}}, {"form": "D", "Pd": {"height_A": 1.05, "neighbours_A": {"Cu": [2.34, 2.5, 2.52, 2.52, 2.52, 2.53, 2.56, 2.65, 2.69, 2.69]}, "next_atom_beyond_those_A": 3.44, "Voronoi_volume_A3": 12.9, "from_the_nearest_Cu_site_A": 0.11, "Bader_charge_e": -0.42}, "emptiest_Cu_site_before_it_was_emptied": {"height_A": 1.13, "neighbours_A": {"Cu": [2.27, 2.4, 2.44, 2.44, 2.45, 2.45, 2.47, 2.62, 2.62, 2.7]}, "next_atom_beyond_those_A": 3.44, "Voronoi_volume_A3": 11.8}, "nearest_atom_to_that_site_now_A": 1.67, "Pd_to_that_A": 4.83, "over_the_lowest_form_eV": {"r²SCAN": 0.51}}, {"form": "E", "Pd": {"height_A": 0.83, "neighbours_A": {"Cu": [2.4, 2.49, 2.53, 2.58, 2.59, 2.59, 2.62, 2.66, 2.67, 2.77, 2.92, 3.01]}, "next_atom_beyond_those_A": 3.44, "Voronoi_volume_A3": 13.0, "from_the_nearest_Cu_site_A": 0.43, "Bader_charge_e": -0.4}, "emptiest_Cu_site_before_it_was_emptied": {"height_A": 1.13, "neighbours_A": {"Cu": [2.27, 2.4, 2.44, 2.44, 2.45, 2.45, 2.47, 2.62, 2.62, 2.7]}, "next_atom_beyond_those_A": 3.44, "Voronoi_volume_A3": 11.8}, "nearest_atom_to_that_site_now_A": 1.65, "Pd_to_that_A": 4.53, "host_atoms_well_off_their_sites": 1, "over_the_lowest_form_eV": {"r²SCAN": 0.52}}, {"form": "F", "Pd": {"height_A": 1.09, "neighbours_A": {"Cu": [2.34, 2.49, 2.5, 2.51, 2.52, 2.53, 2.6, 2.61, 2.66, 2.69]}, "next_atom_beyond_those_A": 3.44, "Voronoi_volume_A3": 12.7, "from_the_nearest_Cu_site_A": 0.06, "Bader_charge_e": -0.43}, "emptiest_Cu_site_before_it_was_emptied": {"height_A": 1.13, "neighbours_A": {"Cu": [2.27, 2.4, 2.44, 2.44, 2.45, 2.45, 2.47, 2.62, 2.62, 2.7]}, "next_atom_beyond_those_A": 3.44, "Voronoi_volume_A3": 11.8}, "nearest_atom_to_that_site_now_A": 1.69, "Pd_to_that_A": 4.4, "over_the_lowest_form_eV": {"r²SCAN": 0.53}}, {"form": "G", "Pd": {"height_A": 1.09, "neighbours_A": {"Cu": [2.34, 2.48, 2.48, 2.52, 2.53, 2.54, 2.61, 2.62, 2.66, 2.67]}, "next_atom_beyond_those_A": 3.42, "Voronoi_volume_A3": 12.7, "from_the_nearest_Cu_site_A": 0.07, "Bader_charge_e": -0.43}, "emptiest_Cu_site_before_it_was_emptied": {"height_A": 1.13, "neighbours_A": {"Cu": [2.27, 2.4, 2.44, 2.44, 2.45, 2.45, 2.47, 2.62, 2.62, 2.7]}, "next_atom_beyond_those_A": 3.44, "Voronoi_volume_A3": 11.8}, "nearest_atom_to_that_site_now_A": 1.69, "Pd_to_that_A": 4.35, "over_the_lowest_form_eV": {"r²SCAN": 0.54}}], "lowest_form_over_the_lowest_state_of_Pd_here_eV": {"r²SCAN": 0.4, "PBEsol": 0.39, "RPBE": 0.35}, "main_hops": [{"hop": 1, "between_forms": ["B", "G"], "atoms_that_move_A": [["Cu", 2.26], ["Pd", 2.03]], "Pd_at_the_top": {"height_A": 1.12, "neighbours_A": {"Cu": [2.37, 2.45, 2.47, 2.59, 2.61, 2.62, 2.66, 2.75, 2.75, 2.87]}, "next_atom_beyond_those_A": 3.02, "Voronoi_volume_A3": 13.3, "Bader_charge_e": -0.38}, "top_over_its_two_ends_eV": {"r²SCAN": [0.66, 0.16]}, "top_over_the_lowest_form_eV": {"r²SCAN": 0.71}}, {"hop": 2, "between_forms": ["A", "D"], "atoms_that_move_A": [["Cu", 2.44], ["Cu", 2.35], ["Pd", 1.01]], "Pd_at_the_top": {"height_A": 0.96, "neighbours_A": {"Cu": [2.37, 2.52, 2.53, 2.53, 2.54, 2.58, 2.58, 2.62, 2.68, 2.71]}, "next_atom_beyond_those_A": 3.38, "Voronoi_volume_A3": 13.1, "Bader_charge_e": -0.41}, "top_over_its_two_ends_eV": {"r²SCAN": [0.77, 0.26]}, "top_over_the_lowest_form_eV": {"r²SCAN": 0.77}}, {"hop": 3, "between_forms": ["E", "D"], "atoms_that_move_A": [["Cu", 2.28], ["Cu", 2.04], ["Cu", 0.9]], "Cu_at_the_top": {"height_A": 1.18, "neighbours_A": {"Cu": [2.3, 2.34, 2.41, 2.44, 2.45, 2.49, 2.58, 2.6, 2.74]}, "next_atom_beyond_those_A": 2.97, "Voronoi_volume_A3": 12.2, "Bader_charge_e": -0.03}, "top_over_its_two_ends_eV": {"r²SCAN": [0.29, 0.29]}, "top_over_the_lowest_form_eV": {"r²SCAN": 0.81}}, {"hop": 4, "between_forms": ["C", "F"], "atoms_that_move_A": [["Pd", 2.41], ["Cu", 2.31]], "Pd_at_the_top": {"height_A": 1.25, "neighbours_A": {"Cu": [2.41, 2.43, 2.46, 2.48, 2.51, 2.52, 2.65, 2.76, 2.88, 2.96, 2.97]}, "next_atom_beyond_those_A": 3.22, "Voronoi_volume_A3": 13.1, "Bader_charge_e": -0.42}, "top_over_its_two_ends_eV": {"r²SCAN": [0.72, 0.33]}, "top_over_the_lowest_form_eV": {"r²SCAN": 0.86}}], "lowest_route_along_[001]": {"highest_hop": 3, "migration_barrier_eV": {"r²SCAN": 0.81, "PBEsol": 0.8, "RPBE": 0.62}}, "lowest_route_along_[1-20]": {"hops_in_a_repeat": 8, "repeat_A": {"[001]": 1.79, "[1-20]": 4.0}, "highest_hop": 4, "migration_barrier_eV": {"r²SCAN": 0.86, "PBEsol": 0.89, "RPBE": 0.68}}}, {"defect": "Pd as an interstitial, or on a site beside an interstitial Cu atom", "searched": {"PET-MAD": {"starts": 146, "forms": 34, "paths": 264}, "r²SCAN": {"forms": 12, "paths": 10, "further_tops_looked_at": 9}}, "forms": [{"form": "A", "Pd": {"height_A": 0.0, "neighbours_A": {"Cu": [2.61, 2.65, 2.65, 2.66, 2.66, 2.69, 2.69, 2.73, 2.73, 2.73, 2.74, 2.8, 2.8]}, "next_atom_beyond_those_A": 3.55, "Voronoi_volume_A3": 14.0, "from_the_nearest_Cu_site_A": 0.08, "Bader_charge_e": -0.3}, "Cu_atom_farthest_off_a_site": {"height_A": 0.0, "neighbours_A": {"Cu": [2.27, 2.27, 2.34, 2.34, 2.35, 2.35, 2.36, 2.56, 2.86, 2.86], "Pd": [2.61]}, "next_atom_beyond_those_A": 3.61, "Voronoi_volume_A3": 10.5, "from_the_nearest_Cu_site_A": 2.0}, "Pd_to_that_A": 2.61, "host_atoms_well_off_their_sites": 1, "over_the_lowest_form_eV": {"r²SCAN": 0.0}}, {"form": "B", "Pd": {"height_A": 0.0, "neighbours_A": {"Cu": [2.52, 2.62, 2.63, 2.63, 2.64, 2.64, 2.64, 2.72, 2.72, 2.77, 2.77, 2.77, 2.77]}, "next_atom_beyond_those_A": 3.58, "Voronoi_volume_A3": 13.4, "from_the_nearest_Cu_site_A": 0.19, "Bader_charge_e": -0.35}, "Cu_atom_farthest_off_a_site": {"height_A": 0.0, "neighbours_A": {"Cu": [2.23, 2.23, 2.38, 2.38, 2.38, 2.39, 2.47, 2.47], "Pd": [2.52]}, "next_atom_beyond_those_A": 3.08, "Voronoi_volume_A3": 10.7, "from_the_nearest_Cu_site_A": 1.85}, "Pd_to_that_A": 2.52, "host_atoms_well_off_their_sites": 1, "over_the_lowest_form_eV": {"r²SCAN": 0.16}}, {"form": "C", "Pd": {"height_A": 1.13, "neighbours_A": {"Cu": [2.41, 2.44, 2.46, 2.47, 2.52, 2.53, 2.57, 2.62, 2.73, 2.74, 2.85]}, "next_atom_beyond_those_A": 3.34, "Voronoi_volume_A3": 12.6, "from_the_nearest_Cu_site_A": 0.22, "Bader_charge_e": -0.42}, "Cu_atom_farthest_off_a_site": {"height_A": 0.04, "neighbours_A": {"Cu": [2.24, 2.27, 2.34, 2.35, 2.38, 2.43, 2.51, 2.56], "Pd": [2.44]}, "next_atom_beyond_those_A": 2.94, "Voronoi_volume_A3": 10.7, "from_the_nearest_Cu_site_A": 1.89}, "Pd_to_that_A": 2.44, "host_atoms_well_off_their_sites": 1, "over_the_lowest_form_eV": {"r²SCAN": 0.57}}, {"form": "D", "Pd": {"height_A": 0.0, "neighbours_A": {"Cu": [2.34, 2.34, 2.46, 2.46, 2.46, 2.46, 2.54, 2.57, 2.59]}, "next_atom_beyond_those_A": 3.0, "Voronoi_volume_A3": 11.7, "from_the_nearest_Cu_site_A": 1.87, "Bader_charge_e": -0.48}, "over_the_lowest_form_eV": {"r²SCAN": 0.96}}], "lowest_form_over_the_lowest_state_of_Pd_here_eV": {"r²SCAN": 0.24, "PBEsol": 0.23, "RPBE": 0.21}, "main_hops": [{"hop": 1, "between_forms": ["one that isn't listed", "C"], "atoms_that_move_A": [["Pd", 2.44], ["Cu", 2.28], ["Cu", 2.12]], "Pd_at_the_top": {"height_A": 1.74, "neighbours_A": {"Cu": [2.38, 2.45, 2.48, 2.54, 2.66, 2.67, 2.72, 2.73, 2.74, 2.76, 2.89, 2.9]}, "next_atom_beyond_those_A": 3.12, "Voronoi_volume_A3": 13.2, "Bader_charge_e": -0.35}, "top_over_the_lowest_form_eV": {"r²SCAN": 1.13}}, {"hop": 2, "between_forms": ["one that isn't listed", "one that isn't listed"], "atoms_that_move_A": [["Pd", 2.47], ["Cu", 2.26], ["Cu", 2.14]], "Pd_at_the_top": {"height_A": 1.74, "neighbours_A": {"Cu": [2.38, 2.46, 2.48, 2.55, 2.68, 2.68, 2.69, 2.71, 2.73, 2.83, 2.86, 2.93]}, "next_atom_beyond_those_A": 3.17, "Voronoi_volume_A3": 13.3, "Bader_charge_e": -0.34}, "top_over_the_lowest_form_eV": {"r²SCAN": 1.16}}, {"hop": 3, "between_forms": ["one that isn't listed", "D"], "atoms_that_move_A": [["Cu", 2.19], ["Pd", 2.12]], "Pd_at_the_top": {"height_A": 0.19, "neighbours_A": {"Cu": [2.34, 2.41, 2.42, 2.47, 2.5, 2.51, 2.56, 2.62, 2.63, 2.8]}, "next_atom_beyond_those_A": 3.23, "Voronoi_volume_A3": 12.2, "Bader_charge_e": -0.44}, "top_over_the_lowest_form_eV": {"r²SCAN": 1.2}}, {"hop": 4, "between_forms": ["C", "D"], "atoms_that_move_A": [["Cu", 2.18], ["Pd", 2.15]], "Pd_at_the_top": {"height_A": 0.19, "neighbours_A": {"Cu": [2.34, 2.41, 2.42, 2.46, 2.5, 2.51, 2.57, 2.61, 2.63, 2.78]}, "next_atom_beyond_those_A": 3.24, "Voronoi_volume_A3": 12.1, "Bader_charge_e": -0.45}, "top_over_its_two_ends_eV": {"r²SCAN": [0.65, 0.26]}, "top_over_the_lowest_form_eV": {"r²SCAN": 1.22}}, {"hop": 5, "between_forms": ["one that isn't listed", "one that isn't listed"], "atoms_that_move_A": [["Cu", 1.97], ["Pd", 1.78], ["Cu", 1.57]], "Pd_at_the_top": {"height_A": 0.0, "neighbours_A": {"Cu": [2.5, 2.5, 2.72, 2.72, 2.72, 2.73, 2.73, 2.73, 2.8, 2.8, 2.88, 3.19]}, "next_atom_beyond_those_A": 3.62, "Voronoi_volume_A3": 14.7, "Bader_charge_e": -0.32}, "top_over_the_lowest_form_eV": {"r²SCAN": 1.3}}, {"hop": 6, "between_forms": ["one that isn't listed", "one that isn't listed"], "atoms_that_move_A": [["Cu", 1.96], ["Pd", 1.47]], "Pd_at_the_top": {"height_A": 0.98, "neighbours_A": {"Cu": [2.33, 2.46, 2.49, 2.52, 2.54, 2.61, 2.71, 2.71, 2.88, 2.95]}, "next_atom_beyond_those_A": 3.21, "Voronoi_volume_A3": 13.8, "Bader_charge_e": -0.38}, "top_over_the_lowest_form_eV": {"r²SCAN": 1.33}}, {"hop": 7, "between_forms": ["D", "B"], "atoms_that_move_A": [["Cu", 2.34], ["Pd", 2.32]], "Pd_at_the_top": {"height_A": 0.0, "neighbours_A": {"Cu": [2.33, 2.33, 2.43, 2.47, 2.47, 2.65, 2.68, 2.69]}, "next_atom_beyond_those_A": 3.0, "Voronoi_volume_A3": 13.3, "Bader_charge_e": -0.36}, "top_over_its_two_ends_eV": {"r²SCAN": [0.42, 1.23]}, "top_over_the_lowest_form_eV": {"r²SCAN": 1.39}}], "lowest_route_along_[001]": {"hops_in_a_repeat": 4, "repeat_A": {"[001]": 3.58, "[1-20]": 0.0}, "highest_hop": 4, "migration_barrier_eV": {"r²SCAN": 1.22, "PBEsol": 1.23, "RPBE": 0.99}}, "lowest_route_along_[1-20]": {"hops_in_a_repeat": 9, "repeat_A": {"[001]": 1.79, "[1-20]": 4.0}, "highest_hop": 7, "migration_barrier_eV": {"r²SCAN": 1.39, "PBEsol": 1.44, "RPBE": 1.15}}}], "result": {"in the perfect crystal": {"carried_in_r²SCAN_by": "Pd in place of Cu, with one Cu vacancy", "activation_energy_eV": {"r²SCAN": 2.07, "PBEsol": 2.2, "RPBE": 1.82}}, "along [001]": {"carried_in_r²SCAN_by": "Pd in place of Cu, with one Cu vacancy", "activation_energy_eV": {"r²SCAN": 1.21, "PBEsol": 1.19, "RPBE": 0.96}}, "along [1-20]": {"carried_in_r²SCAN_by": "Pd in place of Cu, with one Cu vacancy", "activation_energy_eV": {"r²SCAN": 1.26, "PBEsol": 1.28, "RPBE": 1.02}}, "segregation_energy_eV_negative_if_bound": {"r²SCAN": -0.34, "PBEsol": -0.32, "RPBE": -0.25}, "easiest_top_over_the_lowest_state_in_the_perfect_crystal_eV": {"r²SCAN": 0.86, "PBEsol": 0.87, "RPBE": 0.71}, "easiest_direction_less_the_perfect_crystal_eV": {"r²SCAN": -0.86, "PBEsol": -1.02, "RPBE": -0.86}, "agreement": "The methods agree on the sign. In r²SCAN, PBEsol and RPBE the activation energy is lower along the boundary. They span 0.16 eV, or 16% of the largest.", "with_the_segregation_energy_counted": {"about": "That difference plus the segregation energy is the change in the activation energy of the flux of Pd, while it's dilute and in equilibrium with the perfect crystal. A strongly bound one soon fills its sites, and then gains less.", "easiest_direction_less_the_perfect_crystal_eV": {"r²SCAN": -1.21, "PBEsol": -1.34, "RPBE": -1.11}, "agreement": "The methods agree on the sign. In r²SCAN, PBEsol and RPBE that flux has a lower activation energy along the boundary. They span 0.23 eV, or 17% of the largest."}, "log10_rates": {"about": "The common logarithm of (kT/h) exp(−E/kT), per second, with that activation energy as E. The prefactor is assumed, and entropies and correlation are left out, so it may be off by a few powers of ten.", "at_100_C": {"easiest direction": {"r²SCAN": -3.5, "PBEsol": -3.2, "RPBE": -0.1, "spread": 3.4}, "perfect crystal": {"r²SCAN": -15.1, "PBEsol": -16.8, "RPBE": -11.7, "spread": 5.1}}, "at_400_C": {"easiest direction": {"r²SCAN": 4.1, "PBEsol": 4.2, "RPBE": 6.0, "spread": 1.9}, "perfect crystal": {"r²SCAN": -2.4, "PBEsol": -3.3, "RPBE": -0.5, "spread": 2.8}}}}, "structures": {"of": "Pd in place of Cu, with one Cu vacancy, at the boundary, relaxed in r²SCAN", "cell_A": [[10.727, 0.0, 0.0], [3.5757, 7.9954, 0.0], [0.0, 0.0, 24.6857]], "boundary_at_z_A": 12.34, "symbols": "Cu Cu Cu Cu Cu Cu Cu Cu Cu Cu Cu Cu Cu Cu Cu Cu Cu Cu Cu Cu Cu Cu Cu Cu Cu Cu Cu Cu Cu Cu Cu Cu Cu Cu Cu Cu Cu Cu Cu Cu Cu Cu Cu Cu Cu Cu Cu Cu Cu Cu Cu Cu Cu Cu Cu Cu Cu Cu Cu Cu Cu Cu Cu Cu Cu Cu Cu Cu Cu Cu Cu Cu Cu Cu Cu Cu Cu Cu Cu Cu Cu Cu Cu Cu Cu Cu Cu Cu Cu Cu Cu Cu Cu Cu Cu Cu Cu Cu Cu Cu Cu Cu Cu Cu Cu Cu Cu Cu Cu Cu Cu Cu Cu Cu Cu Cu Cu Cu Cu Cu Cu Cu Cu Cu Cu Cu Cu Cu Cu Cu Cu Cu Cu Cu Cu Cu Cu Cu Cu Cu Cu Cu Cu Cu Cu Cu Cu Cu Cu Cu Cu Cu Cu Cu Cu Cu Cu Cu Cu Cu Cu Cu Cu Cu Cu Cu Cu Cu Cu Cu Cu Cu Cu Cu Cu Cu Cu Cu Pd", "lowest_form_A": [[-0.89, 3.9, 0.0], [0.89, 2.36, 1.13], [2.68, 0.77, 1.67], [2.68, 0.77, 23.01], [0.89, 2.36, 23.55], [2.68, 3.9, 0.0], [4.47, 2.36, 1.13], [6.26, 0.77, 1.67], [6.26, 0.77, 23.01], [4.47, 2.36, 23.55], [0.89, 7.9, 0.0], [2.68, 6.36, 1.13], [4.47, 4.77, 1.67], [4.47, 4.77, 23.01], [2.68, 6.36, 23.55], [6.26, 3.9, 0.0], [8.04, 2.36, 1.13], [9.83, 0.77, 1.67], [9.83, 0.77, 23.01], [8.04, 2.36, 23.55], [4.47, 7.9, 0.0], [6.26, 6.36, 1.13], [8.04, 4.77, 1.67], [8.04, 4.77, 23.01], [6.26, 6.36, 23.55], [8.04, 7.9, 0.0], [9.83, 6.36, 1.13], [11.62, 4.77, 1.67], [11.62, 4.77, 23.01], [9.83, 6.36, 23.55], [-0.89, 3.21, 2.57], [0.89, 1.58, 3.41], [0.89, 3.99, 4.18], [-0.88, 2.4, 5.0], [0.89, 0.79, 5.8], [0.89, 3.2, 6.62], [2.65, 1.6, 7.44], [0.9, 0.0, 8.24], [0.89, 2.4, 9.11], [2.59, 0.8, 9.91], [-0.82, 3.17, 10.82], [2.87, -0.06, 12.34], [0.89, 2.39, 15.58], [-0.8, 3.16, 13.86], [2.6, 0.8, 14.78], [0.9, -0.0, 16.44], [2.65, 1.59, 17.25], [0.89, 3.19, 18.07], [0.89, 0.79, 18.88], [-0.88, 2.4, 19.68], [0.89, 3.99, 20.5], [0.89, 1.57, 21.27], [-0.89, 3.21, 22.11], [2.68, 3.21, 2.57], [4.47, 1.58, 3.42], [4.46, 3.99, 4.18], [2.67, 2.4, 5.0], [4.45, 0.8, 5.8], [4.45, 3.19, 6.59], [6.25, 1.6, 7.4], [4.43, 0.02, 8.2], [4.43, 2.42, 8.97], [6.25, 0.79, 9.78], [2.6, 3.18, 10.82], [4.47, 1.62, 11.21], [6.23, 0.06, 12.34], [4.47, 1.62, 13.47], [2.58, 3.17, 13.85], [6.25, 0.79, 14.91], [4.43, 2.42, 15.72], [4.43, 0.01, 16.48], [6.25, 1.6, 17.29], [4.45, 3.19, 18.1], [4.45, 0.8, 18.88], [2.67, 2.39, 19.69], [4.46, 3.99, 20.51], [4.47, 1.57, 21.27], [2.68, 3.21, 22.11], [0.89, 7.21, 2.57], [2.68, 5.57, 3.41], [2.68, 7.99, 4.17], [0.89, 6.4, 4.99], [2.68, 4.79, 5.81], [2.69, 7.2, 6.58], [4.46, 5.59, 7.4], [2.66, 4.0, 8.24], [2.7, 6.44, 8.96], [4.46, 4.77, 9.81], [0.86, 7.2, 10.64], [2.7, 5.64, 11.21], [4.48, 4.07, 12.34], [2.69, 5.63, 13.48], [0.86, 7.2, 14.05], [4.45, 4.76, 14.88], [2.7, 6.44, 15.72], [2.66, 3.99, 16.44], [4.46, 5.58, 17.29], [2.69, 7.2, 18.11], [2.68, 4.79, 18.88], [0.89, 6.4, 19.7], [2.68, 7.99, 20.52], [2.68, 5.57, 21.27], [0.89, 7.21, 22.12], [6.26, 3.21, 2.57], [8.05, 1.58, 3.42], [8.05, 3.99, 4.18], [6.26, 2.4, 4.99], [8.06, 0.8, 5.81], [8.06, 3.2, 6.6], [9.87, 1.59, 7.44], [8.07, 0.02, 8.22], [8.08, 2.41, 8.97], [9.92, 0.79, 9.93], [6.25, 3.2, 10.66], [8.03, 1.62, 11.22], [9.66, -0.04, 12.35], [8.03, 1.62, 13.47], [6.25, 3.2, 14.02], [9.92, 0.79, 14.77], [8.08, 2.41, 15.72], [8.07, 0.02, 16.47], [9.87, 1.59, 17.25], [8.06, 3.2, 18.09], [8.06, 0.8, 18.88], [6.26, 2.4, 19.69], [8.05, 3.99, 20.51], [8.05, 1.58, 21.27], [6.26, 3.21, 22.11], [4.47, 7.2, 2.57], [6.26, 5.57, 3.42], [6.25, 7.99, 4.17], [4.47, 6.39, 4.98], [6.25, 4.79, 5.8], [6.24, 7.2, 6.58], [8.04, 5.6, 7.4], [6.25, 3.99, 8.21], [6.23, 6.42, 8.96], [8.06, 4.74, 9.79], [4.49, 7.25, 10.83], [6.28, 5.6, 11.21], [8.03, 4.05, 12.34], [6.27, 5.6, 13.48], [4.48, 7.26, 13.85], [8.06, 4.74, 14.9], [6.23, 6.42, 15.72], [6.25, 3.99, 16.48], [8.04, 5.59, 17.29], [6.24, 7.19, 18.11], [6.25, 4.78, 18.88], [4.47, 6.39, 19.7], [6.25, 7.99, 20.52], [6.26, 5.57, 21.27], [4.47, 7.2, 22.12], [8.04, 7.21, 2.57], [9.83, 5.57, 3.42], [9.83, 8.0, 4.17], [8.04, 6.4, 4.99], [9.84, 4.8, 5.81], [9.83, 7.21, 6.58], [11.63, 5.61, 7.39], [9.86, 3.99, 8.23], [9.83, 6.42, 8.93], [11.61, 4.79, 9.8], [8.05, 7.21, 10.6], [9.79, 5.64, 11.21], [11.61, 4.32, 12.34], [9.79, 5.62, 13.48], [8.05, 7.2, 14.08], [11.61, 4.78, 14.88], [9.83, 6.42, 15.76], [9.86, 3.98, 16.45], [11.63, 5.61, 17.29], [9.83, 7.21, 18.11], [9.84, 4.8, 18.87], [8.04, 6.4, 19.7], [9.83, 8.0, 20.51], [9.84, 5.57, 21.27], [8.05, 7.2, 22.11], [0.9, 1.65, 12.3]], "top_of_the_easiest_route_A": [[-0.89, 3.9, 0.0], [0.89, 2.36, 1.13], [2.68, 0.77, 1.67], [2.68, 0.77, 23.01], [0.89, 2.36, 23.55], [2.68, 3.9, 0.0], [4.47, 2.36, 1.13], [6.26, 0.77, 1.67], [6.26, 0.77, 23.01], [4.47, 2.36, 23.55], [0.89, 7.9, 0.0], [2.68, 6.36, 1.13], [4.47, 4.77, 1.67], [4.47, 4.77, 23.01], [2.68, 6.36, 23.55], [6.26, 3.9, 0.0], [8.04, 2.36, 1.13], [9.83, 0.77, 1.67], [9.83, 0.77, 23.01], [8.04, 2.36, 23.55], [4.47, 7.9, 0.0], [6.26, 6.36, 1.13], [8.04, 4.77, 1.67], [8.04, 4.77, 23.01], [6.26, 6.36, 23.55], [8.04, 7.9, 0.0], [9.83, 6.36, 1.13], [11.62, 4.77, 1.67], [11.62, 4.77, 23.01], [9.83, 6.36, 23.55], [-0.89, 3.24, 2.57], [0.89, 1.62, 3.42], [0.9, 4.06, 4.18], [-0.89, 2.48, 5.0], [0.89, 0.9, 5.82], [0.9, 3.33, 6.59], [2.69, 1.74, 7.4], [0.88, 0.17, 8.24], [0.9, 2.61, 8.98], [2.67, 1.0, 9.8], [-0.92, 3.47, 10.66], [2.78, 0.2, 12.33], [0.96, 1.08, 13.68], [-0.97, 2.76, 13.55], [2.78, 0.66, 15.01], [0.85, 2.26, 15.74], [0.91, -0.16, 16.48], [2.65, 1.47, 17.36], [0.87, 3.08, 18.13], [0.86, 0.68, 18.9], [-0.92, 2.31, 19.7], [0.88, 3.93, 20.52], [0.88, 1.53, 21.28], [-0.9, 3.18, 22.12], [2.68, 3.24, 2.57], [4.48, 1.62, 3.42], [4.48, 4.06, 4.17], [2.69, 2.48, 4.99], [4.48, 0.9, 5.81], [4.49, 3.32, 6.59], [6.29, 1.72, 7.43], [4.48, 0.17, 8.22], [4.5, 2.59, 8.97], [6.31, 0.97, 9.88], [2.74, 3.49, 10.63], [4.45, 1.85, 11.25], [6.02, 0.23, 12.31], [4.41, 1.7, 13.54], [2.45, 3.11, 13.8], [6.08, 0.59, 14.94], [4.45, 2.29, 15.83], [4.44, -0.16, 16.58], [6.28, 1.48, 17.28], [4.48, 3.09, 18.13], [4.47, 0.7, 18.92], [2.67, 2.32, 19.72], [4.47, 3.92, 20.52], [4.47, 1.53, 21.29], [2.68, 3.18, 22.12], [0.9, 7.23, 2.57], [2.69, 5.62, 3.42], [2.69, 8.05, 4.18], [0.91, 6.48, 5.0], [2.69, 4.89, 5.81], [2.69, 7.31, 6.62], [4.48, 5.74, 7.42], [2.7, 4.16, 8.22], [2.71, 6.58, 9.07], [4.51, 4.98, 9.85], [0.93, 7.43, 10.82], [2.79, 5.81, 11.48], [4.44, 4.11, 12.38], [1.74, 6.42, 13.54], [4.32, 4.52, 14.83], [2.7, 6.17, 15.72], [2.62, 3.82, 16.48], [4.48, 5.42, 17.26], [2.67, 7.06, 18.08], [2.68, 4.68, 18.89], [0.9, 6.3, 19.71], [2.67, 7.92, 20.51], [2.68, 5.52, 21.28], [0.9, 7.17, 22.12], [6.26, 3.24, 2.57], [8.05, 1.62, 3.42], [8.05, 4.06, 4.18], [6.27, 2.48, 5.0], [8.06, 0.89, 5.82], [8.05, 3.32, 6.62], [9.83, 1.75, 7.43], [8.08, 0.15, 8.27], [8.04, 2.58, 9.06], [9.84, 1.02, 9.86], [6.3, 3.42, 10.76], [8.09, 1.9, 11.52], [9.92, 0.27, 12.26], [7.98, 0.69, 13.59], [6.62, 2.75, 13.49], [9.86, 0.48, 14.96], [8.07, 2.22, 15.57], [8.01, -0.16, 16.43], [9.8, 1.44, 17.29], [8.02, 3.06, 18.06], [8.04, 0.68, 18.89], [6.27, 2.31, 19.71], [8.04, 3.92, 20.51], [8.05, 1.52, 21.28], [6.26, 3.18, 22.12], [4.47, 7.23, 2.57], [6.26, 5.62, 3.42], [6.26, 8.06, 4.18], [4.47, 6.48, 5.0], [6.26, 4.9, 5.82], [6.26, 7.33, 6.6], [8.04, 5.75, 7.41], [6.27, 4.15, 8.23], [6.24, 6.58, 9.0], [8.01, 4.99, 9.82], [4.51, 7.42, 10.7], [6.24, 5.85, 11.41], [8.2, 4.4, 12.31], [6.28, 5.15, 13.63], [4.33, 6.62, 13.4], [8.28, 4.59, 14.8], [6.22, 6.27, 15.71], [6.3, 3.85, 16.31], [8.01, 5.44, 17.29], [6.23, 7.06, 18.12], [6.25, 4.67, 18.87], [4.46, 6.3, 19.69], [6.24, 7.93, 20.52], [6.25, 5.52, 21.27], [4.47, 7.17, 22.11], [8.05, 7.23, 2.57], [9.84, 5.62, 3.42], [9.84, 8.05, 4.17], [8.05, 6.49, 5.0], [9.84, 4.9, 5.82], [9.85, 7.32, 6.59], [11.64, 5.74, 7.42], [9.83, 4.17, 8.23], [9.85, 6.6, 8.97], [11.66, 5.01, 9.85], [8.0, 7.4, 10.61], [9.82, 5.9, 11.24], [11.56, 4.41, 12.34], [10.05, 6.0, 13.53], [7.91, 7.03, 13.93], [11.5, 4.59, 14.89], [9.79, 6.26, 15.84], [9.81, 3.82, 16.52], [11.61, 5.45, 17.3], [9.83, 7.09, 18.15], [9.81, 4.69, 18.9], [8.03, 6.31, 19.7], [9.83, 7.92, 20.53], [9.82, 5.52, 21.28], [8.04, 7.18, 22.11], [0.95, 1.99, 11.46]]}, "notes_on_the_results": {"doubts": ["For Pd in place of Cu, with one Cu vacancy, at the boundary: at its highest point along [001] the two sides have sheared by 0.4 Å, which one defect couldn't do to a wide boundary, so that barrier may depend on the cell's width."]}, "run_times": ["search for forms and paths on the learned potential PET-MAD, 22 runs (107 to 181 atoms): 2 to 4,101 s each on 8 vCPUs (AMD EPYC, AMD EPYC 9755, Intel Xeon).", "search for forms and paths on the learned potential PET-MAD, 3 runs (179 to 181 atoms): 52 to 2,781 s each on 16 vCPUs (AMD EPYC, AMD EPYC 9755, Intel Xeon).", "force constants on the learned potential PET-MAD, from which DFT's optimiser starts, 19 runs (179 to 181 atoms): 60 to 313 s each on 8 vCPUs (AMD EPYC, AMD EPYC 9755, Intel Xeon).", "r²SCAN relaxations of forms, paths and saddles in the DFT code, 25 runs (179 to 181 atoms): 9 to 90 s each on one H100.", "r²SCAN single point, with a search for lower electronic states, in the DFT code, 28 runs (107 to 181 atoms): 32 to 93 s each on one H100.", "PBEsol stresses of the perfect crystal, for its lattice, in the DFT code (1 atoms): 4 s on 16 vCPUs (AMD EPYC).", "PBEsol single point, with a search for lower electronic states, in the DFT code, 9 runs (179 to 181 atoms): 29 to 41 s each on one H100.", "RPBE stresses of the perfect crystal, for its lattice, in the DFT code (1 atoms): 5 s on 16 vCPUs (AMD EPYC).", "RPBE single point, with a search for lower electronic states, in the DFT code, 9 runs (179 to 181 atoms): 29 to 43 s each on one H100.", "r²SCAN single point, with a search for lower electronic states, in the DFT code, 2 runs (108 to 180 atoms): 371 to 819 s each on 16 vCPUs (AMD EPYC).", "PBEsol single point, with a search for lower electronic states, in the DFT code (180 atoms): 609 s on 16 vCPUs (AMD EPYC).", "RPBE single point, with a search for lower electronic states, in the DFT code (180 atoms): 500 s on 16 vCPUs (AMD EPYC).", "r²SCAN relaxations of forms, paths and saddles in the DFT code, 8 runs (107 to 108 atoms): 165 to 440 s each on 8 vCPUs (AMD EPYC, AMD EPYC 9755).", "PBEsol single point, with a search for lower electronic states, in the DFT code, 5 runs (107 to 108 atoms): 311 to 649 s each on 8 vCPUs (AMD EPYC, AMD EPYC 9755).", "RPBE single point, with a search for lower electronic states, in the DFT code, 5 runs (107 to 108 atoms): 339 to 712 s each on 8 vCPUs (AMD EPYC, AMD EPYC 9755)."]}